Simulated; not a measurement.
{"formula": "KGaGeO4", "space_group": "P31c", "property": "effective masses", "method": {"name": "r²SCAN without spin–orbit coupling or phonons, as the bare bands' conductivity masses, averaged over each edge's carriers at 300 K", "program": "The DFT code and BoltzTraP2 26.3.1", "known_error": "We have no test on bands as narrow as its holes', whose masses depend strongly on the functional, and whose real carriers often hop as small polarons, while in our tests the electrons' masses of 12 semiconductors were 8% off HSE06's."}, "notes": ["A carrier's mass is the harmonic mean over directions.", "The distance to the next band is the least at one k-point, among the states within 0.1 eV of the edge.", "The remaining notes are on the crystal's structure and ground state.", "The gap in r²SCAN is typically 20 to 30% too narrow, by our tests."], "values": {"electron_mass_mₑ": 0.42, "electron_masses_by_direction_mₑ": {"in the ab plane": 0.41, "along c": 0.45}, "electron_density_of_states_mass_mₑ": 0.42, "effective_density_of_conduction_states_at_300_K_per_cm3": 6.7e+18, "conduction_bottom_at": "Γ", "distance_to_the_next_conduction_band_eV": 1.57, "hole_mass_mₑ": 4.5, "hole_masses_by_direction_mₑ": {"in the ab plane": 13, "along c": 1.9}, "hole_density_of_states_mass_mₑ": 8.4, "effective_density_of_valence_states_at_300_K_per_cm3": 6.1e+20, "valence_top_at": "Γ", "distance_to_the_next_valence_band_eV": 0.0}, "structure": {"cell": {"a": 5.271, "c": 9.188}, "sites": [["K", "2a", 0, 0, 0], ["Ga", "2b", "1/3", "2/3", 0.1914], ["Ge", "2b", "1/3", "2/3", 0.8048], ["O", "2b", "1/3", "2/3", 0.9934], ["O", "6c", 0.0111, 0.3571, 0.747]], "relaxed_in": "r²SCAN", "starting_structure": "a guess, made by putting other elements into another crystal's structure, and relaxing or resizing it with learned potentials"}, "ground_state": {"method": "r²SCAN", "program": "dft", "energy_above_hull_meV_per_atom": 0, "magnetic_order": "none"}, "notes_on_the_results": {"notes": ["Two bands meet at the valence top, to within 5 meV."]}, "run_times": {"this_property": ["r²SCAN single point with band energies (14 atoms, 48 k-points, bands at 40 k-points): 16 s on 4 vCPUs (Intel Xeon).", "r²SCAN single point with band energies, 4 runs (14 atoms, 48 k-points): from 18 s (bands at 256 k-points) to 41 s (bands at 243 k-points) on 16 vCPUs (Intel Xeon), summing to 1.8 min.", "BoltzTraP2, band interpolation and Boltzmann transport (14 atoms, 7 bands, 511 irreducible k-points): 7 s on 4 vCPUs (AMD EPYC).", "Together these used 30 vCPU-minutes."]}}